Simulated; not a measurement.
{"step": "CH2C(O)CHC(O)O* → CH2C(O)CHCO* + O*", "face": "Cu(111)", "method": "r²SCAN+rVV10 single points in two plane-wave PAW programs, our DFT code and VASP 6.6.1 (at 600 eV, mostly on its GW or hard potentials, with real-space projectors and from a rough start in RPBE), on a saddle and the minima on its two sides, as rev-vdW-DF2 made them from a learned potential's path. They share the slab of 64 atoms, the k-mesh and the smearing. Both values are without spin, so that they can be compared. rev-vdW-DF2 found no moment at the saddle, though r²SCAN may have a lower, magnetic state. The minima needn't be the lowest states of the reactants and products, and a star marks what is adsorbed. This tests the programs, and says nothing of the functional's own error.", "bonded": {"before": "C to 1 Cu (×3); O to 2 Cu; O to 1 Cu (×2)", "top": "C to 1 Cu (×2); O to 1 Cu; O to 3 Cu", "after": "C to 1 Cu (×2); O to 1 Cu; O to 3 Cu"}, "top_above_the_minimum_before_it_eV": {"our DFT code": 1.3, "VASP": 1.308, "difference": "0.008 eV, 0.6% of their mean size"}, "top_above_the_minimum_after_it_eV": {"our DFT code": 0.212, "VASP": 0.204, "difference": "0.008 eV, 3.8% of their mean size"}, "run_times": ["r²SCAN+rVV10 single point on a slab in our DFT code, with a search for lower electronic states, 3 runs (74 atoms): 205 to 381 s each on 16 vCPUs (AMD EPYC)."]}